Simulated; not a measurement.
{"formula": "MnRh3Al2", "space_group": "P-3m1", "property": "magnetic ground state among collinear orders", "method": {"name": "r²SCAN", "program": "dft", "known_error": "On metals of V to Ni other than oxides and halides in our tests, it told rightly whether a magnet has a net moment or is an antiferromagnet in 82 of 96, made strong magnets' net moments 14% too large on average, and gave moments to 13 of 22 that have no magnetic order. Its competing phases and elements may have used any of our builds. Put on one zero, their energies agreed within 0.13 meV per atom in nine of ten, but about one magnetic run in fifty ended in another state."}, "notes": ["The moments are spins alone, and a site's is that within a sphere whose radius is about 0.4 of its atom's shortest bond.", "A label such as Rh1 counts that element's sites, in the structure's order.", "The polarisation is averaged over about 0.1 eV.", "Moments that are too large can reverse the polarisation's sign, as they do in iron.", "In our tests r²SCAN made most magnetic metals' net moments too large, a few by over half. A weak moment can be several times too large, and even a large one may not be real."], "caution": "Some of these results are doubtful; see the notes after them.", "values": {"magnetic_order": "ferromagnetic", "kind_of_order_is_decided_in_this_method": true, "net_moment_μB_per_formula_unit": 4.57, "magnetisation_T": 0.66, "site_moments_μB": {"Mn": 3.87, "Rh1": 0.24, "Rh2": 0.29, "Al": -0.03}, "spin_polarisation_at_fermi_level_percent": 16, "list_of_orders": [{"order": "parallel spins", "energy_meV_per_magnetic_atom": 0}, {"order": "spins opposed in none of the Mn–Mn pairs at 4.23 Å, half at 5.20 Å and none at 7.33 Å", "energy_meV_per_magnetic_atom": 8.5}, {"order": "spins opposed in none of the Mn–Mn pairs at 4.23 Å, all at 5.20 Å and none at 7.33 Å", "energy_meV_per_magnetic_atom": 21}, {"order": "spins opposed in 2/3 of the Mn–Mn pairs at 4.23 Å, all at 5.20 Å and 1/3 at 7.33 Å", "energy_meV_per_magnetic_atom": 43}]}, "structure": {"cell": {"a": 4.234, "c": 5.205}, "sites": [["Mn", "1a", 0, 0, 0], ["Rh", "1b", 0, 0, 0.5], ["Rh", "2d", "1/3", "2/3", 0.1744], ["Al", "2d", "1/3", "2/3", 0.6727]], "relaxed_in": "r²SCAN", "starting_structure": "a guess, made by putting other elements into another crystal's structure, and relaxing or resizing it with learned potentials"}, "ground_state": {"method": "r²SCAN", "program": "dft", "energy_above_hull_meV_per_atom": 0}, "notes_on_the_results": {"notes": ["By their coarse meshes of k-points, the list's energies can be several meV off.", "This is the lowest state found from seven collinear starts. The list's distances and energies, per Mn, are from rougher runs with fewer k-points, on the structure relaxed from parallel spins. With the two compared states relaxed and with the full k-points, the best other state lies 4.9 meV per Mn higher. The best other state turns over less often than the simplest orders do, as with two layers up and two down, or unevenly, as with one spin in four. Against parallel spins, the lowest of the simplest lies at +25 meV per Mn with the full k-points. The list leaves out further states, from +45 up."]}}